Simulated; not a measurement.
{"material": "P2₁/c HfO₂(11-1) on P-4m2 HgCdTe₂(001) [zincblende (100)]", "family": "junctions of semiconductors and insulators", "design": {"substrate": "HgCdTe2", "film": "HfO2", "fit": 1}, "method": "One abrupt interface between two stoichiometric slabs in vacuum, at 0 K, with the film strained to the substrate. Indices are on the axes of each space group's standard setting. Each crystal was relaxed beforehand in r²SCAN+rVV10 in VASP. The learned potential PET-MAD ranked its faces and endings, and with D3 chose the arrangement, and but for magnetic metals and some other magnets set the film's thinning and inner displacements and each slab's far face, which DFT holds as they are. r²SCAN+rVV10 in our DFT code (PAW, 480 eV, dipole correction) relaxed up to 6 Å on each side of the interface, and the same atoms of each slab alone, for up to three pairs of endings. The values are those of the pair with the highest work of separation less the cost of its two cuts, which is the potential's less what the bare slabs gain in DFT. Band edges are those of the unstrained bulk crystals in HSE06, plus any spin–orbit shift from r²SCAN in VASP, lined up by the atoms' potentials in each slab's middle, and followed to the interface along any field there.", "check_against_measurements": {"summary": "The valence offsets were compared with published measurements on 103 pairs, whatever face was measured, and the conduction offsets on 40, many of them derived from measured gaps. They were 0.91 and 0.93 eV off (root mean square). Half of the valence offsets were within 0.38 eV, but 19 missed by over 1 eV, and the worst by 3.9 eV. Sorted afterwards, those with a face that is said to be made neutral by a partly filled plane, or with a warning of a field, did no better than predicting no change, and those with a gap of over 6 eV were about 1.2 eV off. The work and the dipole are unchecked. About a fifth of the library was added after this comparison: most of its magnets, ordered alloys and semimetals, every crystal of over 24 atoms, and those with Pr, Nd or a noble gas.", "properties": {"valence offset": {"bar": "missed, with a mean error in a change of 0.92 eV, against a bar of 0.35 and 1.76 for predicting no change", "least_change_taken_as_resolved": "0.95 eV"}, "conduction offset": {"bar": "missed, with a mean error in a change of 0.70 eV, against a bar of 0.35 and 1.42 for predicting no change", "least_change_taken_as_resolved": "0.95 eV"}}}, "warnings": ["Spin–orbit coupling may close or invert HgCdTe₂'s gap, which these edges don't allow for, so they may be out by a few tenths of an eV.", "Under this face, HgCdTe₂'s ordered cell has planes with unlike shares of Hg and Cd, where a random alloy's are alike. So its bare levels and the values belong to this ordering and ending, and needn't be the alloy's.", "HgCdTe₂ is a small ordered cell, which stands for a crystal whose mixed atoms are usually disordered. Its gap and band edges may differ from a random one's by a few tenths of an eV.", "Nothing tests how far the two crystals would react in time, or whether this interface could be grown. Other faces, endings or oxygen contents can give very different values."], "caution": "Some of these results are doubtful; see the notes after them.", "substrate": {"formula": "HgCdTe2", "space_group": "P-4m2", "lattice_lengths_A": [4.609, 4.609, 6.555], "face": "(001)", "cells_in_the_ending": 2, "outer_planes_before_relaxing": "Hg, Te₂ at 1.6 Å", "on_the_relaxed_bare_face": "each element's outermost atom lies at a depth of 0.0 Å for Hg, 0.1 Å for Te and 1.8 Å for Cd", "hse06_gap_eV": 0.43, "r2scan_rvv10_gap_without_spin_orbit_coupling_eV": 0.29, "spin_orbit_coupling_included": true, "bare_ionisation_energy_eV": 5.08, "bare_electron_affinity_eV": 4.64}, "film": {"formula": "HfO2", "space_group": "P2_1/c", "lattice_lengths_A": [5.093, 5.17, 5.267], "face": "(11-1)", "cells_in_the_ending": 1, "outer_planes_before_relaxing": "O, O₂ at 0.5 Å, Hf₂O at 1.0 Å, Hf₂O at 1.4 Å", "on_the_relaxed_bare_face": "each element's outermost atom lies at a depth of 0.0 Å for O and 0.9 Å for Hf", "note": "The lattice lengths are the unstrained crystal's, and the bare levels the strained film's.", "hse06_gap_eV": 5.67, "r2scan_rvv10_gap_without_spin_orbit_coupling_eV": 4.57, "spin_orbit_coupling_included": true, "bare_ionisation_energy_eV": 8.02, "bare_electron_affinity_eV": 2.35}, "fit": "2 cells of HfO₂(11-1) on 4 of HgCdTe₂(001), with [101] along [110], in 85.0 Å² and 208 atoms; the film is strained by +0.5% and −3.0% in the plane and +1.2% along its normal", "values": {"valence_offset_eV": -2.93, "conduction_offset_eV": 2.31, "work_of_separation_J_per_m2": 0.36, "shortest_distance_across_A": 2.56, "interface_dipole_eV": 0.02, "alignment": "straddling (type I), with the lower conduction edge in HgCdTe₂ and the higher valence edge in HgCdTe₂"}, "standard_errors": {}, "definitions": {"valence_offset_eV": "The film's valence edge less the substrate's.", "conduction_offset_eV": "The film's conduction edge less the substrate's.", "work_of_separation_J_per_m2": "The energy to part the interface into two relaxed slabs, with the film still strained.", "shortest_distance_across_A": "The shortest distance between an atom of the substrate and one of the film.", "interface_dipole_eV": "How far joining raises the film's levels against the substrate's, from where a common vacuum level puts them."}, "search": ["the learned potential PET-MAD, with D3's dispersion, relaxed 32 placings, and has a work of separation of 0.32 J/m² for this one", "HgCdTe₂(001) is made neutral by a partly filled outer plane, and ends, before relaxing and in 2 cells of its face, in Hg, Te₂ at 1.6 Å", "HfO₂ ends, before relaxing and in one cell of its face, in O, O₂ at 0.5 Å, Hf₂O at 1.0 Å, Hf₂O at 1.4 Å", "HgCdTe₂'s indices are on its ordered cell's axes, and its (001) is the (100) face of its parent zincblende"], "other_endings": [], "bonding": "shortest distance across 2.56 Å (O–Hg, the film's atom first); contacts within 1.17 times their covalent radii and 0.7 Å of both atoms' shortest: Hf–Hg 1.2 per nm² at 3.51 Å, Hf–Te 1.2 per nm² at 3.55 Å", "structure": {"cell_A": [[4.609, 4.609, 0.0], [-9.218, 9.218, 0.0], [0.0, 0.0, 57.6]], "symbols": "Hg Te Te Cd Cd Te Te Hg Hg Te Te Cd Cd Te Te Hg Hg Te Te Cd Cd Te Te Hg Hg Te Te Cd Cd Te Te Hg Hg Te Te Cd Cd Te Te Hg Hg Te Te Cd Cd Te Te Hg Hg Te Te Cd Cd Te Te Hg Hg Te Te Cd Cd Te Te Hg O O O Hf O Hf Hf O Hf O O O O O O Hf O Hf Hf O Hf O O O O O O Hf O Hf Hf O Hf O O O O O O Hf O Hf Hf O Hf O O O O O O Hf O Hf Hf O Hf O O O O O O Hf O Hf Hf O Hf O O O O O O Hf O Hf Hf O Hf O O O O O O Hf O Hf Hf O Hf O O O O O O Hf O Hf Hf O Hf O O O O O O Hf O Hf Hf O Hf O O O O O O Hf O Hf Hf O Hf O O O O O O Hf O Hf Hf O Hf O O O", "substrate_atoms": 64, "positions_from_the_learned_potential_A": [[0.0, 0.0, 6.76], [0.0, 6.58, 6.86], [-0.0, 2.63, 6.87], [-6.91, 11.51, 8.56], [2.3, 6.9, 8.57], [2.32, 4.6, 10.2], [-2.32, 4.6, 10.2], [0.0, 0.0, 11.85], [0.0, 4.61, 11.85], [-0.0, 6.91, 13.49], [0.0, 2.3, 13.49], [2.3, 2.3, 15.12], [2.3, 6.91, 15.12], [2.3, 4.61, 16.76], [-2.3, 4.61, 16.76], [0.0, 0.0, 18.4], [0.0, 4.61, 18.4], [-0.0, 6.91, 20.05], [0.0, 2.3, 20.05], [2.3, 2.3, 21.68], [2.3, 6.91, 21.68], [2.3, 4.61, 23.31], [-2.3, 4.61, 23.31], [0.0, 0.0, 24.96], [0.0, 4.61, 24.96], [-0.01, 6.92, 26.61], [-0.04, 2.32, 26.57], [-6.88, 11.4, 28.08], [-2.32, 2.33, 28.27], [2.77, 4.49, 29.65], [-2.52, 4.68, 29.96], [0.14, 4.59, 29.88], [-4.61, 4.61, 6.76], [-4.61, 11.19, 6.86], [-4.61, 7.24, 6.87], [-2.3, 6.91, 8.56], [-2.31, 11.51, 8.57], [-2.29, 9.21, 10.2], [-6.93, 9.21, 10.2], [-4.61, 4.61, 11.85], [-4.61, 9.22, 11.85], [-4.61, 11.52, 13.49], [-4.61, 6.91, 13.49], [-2.3, 6.91, 15.12], [-2.3, 11.52, 15.12], [-2.3, 9.22, 16.76], [-6.91, 9.22, 16.76], [-4.61, 4.61, 18.4], [-4.61, 9.22, 18.4], [-4.61, 11.52, 20.05], [-4.61, 6.91, 20.05], [-2.3, 6.91, 21.68], [-2.3, 11.52, 21.68], [-2.3, 9.22, 23.31], [-6.91, 9.22, 23.31], [-4.61, 4.61, 24.96], [-4.61, 9.22, 24.96], [-4.53, 11.5, 26.56], [-4.65, 6.93, 26.63], [-2.33, 6.97, 28.24], [-6.93, 6.93, 28.35], [-2.0, 9.22, 29.99], [-7.28, 9.29, 29.94], [-4.65, 9.06, 30.33], [-0.26, 1.66, 50.84], [2.92, 3.62, 50.41], [-0.66, 4.54, 50.3], [0.91, 2.94, 49.96], [-6.96, 10.5, 49.97], [-2.75, 4.43, 49.66], [0.1, 6.25, 49.36], [2.06, 6.97, 49.61], [3.38, 5.38, 49.36], [-4.22, 13.21, 48.87], [1.36, 4.71, 48.65], [0.06, 2.18, 48.32], [-3.15, 4.46, 47.69], [0.1, 6.64, 47.3], [3.37, 5.04, 47.06], [-1.91, 5.94, 46.76], [-0.63, 4.31, 46.64], [1.35, 5.01, 46.5], [-0.41, 2.3, 46.32], [1.57, 3.01, 46.14], [0.5, 8.3, 46.02], [2.17, 6.9, 45.74], [-8.4, 9.9, 45.51], [-2.81, 5.1, 45.14], [0.89, 5.16, 44.47], [-0.44, 2.66, 44.1], [0.51, 7.97, 43.87], [2.18, 6.58, 43.58], [3.43, 4.95, 43.46], [0.78, 1.06, 43.3], [-5.55, 12.16, 43.14], [-1.29, 5.97, 42.97], [-0.04, 4.35, 42.85], [1.63, 2.95, 42.56], [-2.03, 3.65, 42.33], [1.25, 5.76, 41.96], [0.34, 1.21, 41.3], [-5.59, 12.54, 40.92], [-0.04, 4.03, 40.7], [1.63, 2.63, 40.4], [0.58, 7.92, 40.28], [-2.07, 4.03, 40.12], [0.81, 5.91, 39.96], [-1.84, 2.03, 39.8], [4.02, 5.01, 39.67], [-1.22, 5.91, 39.38], [2.03, 4.32, 39.15], [0.7, 1.82, 38.78], [-2.51, 4.18, 38.12], [0.75, 6.29, 37.74], [4.03, 4.68, 37.52], [-1.22, 5.58, 37.23], [0.01, 3.96, 37.11], [1.99, 4.67, 36.96], [0.24, 1.96, 36.77], [2.22, 2.66, 36.64], [1.2, 7.96, 36.49], [-1.78, 1.93, 36.21], [-7.73, 9.55, 35.94], [-2.18, 4.83, 35.55], [1.55, 4.77, 34.97], [0.25, 2.24, 34.63], [1.21, 7.58, 34.37], [2.84, 6.2, 33.93], [4.15, 4.62, 33.59], [-7.73, 9.93, 33.86], [-2.57, 4.84, 33.55], [-0.66, 5.68, 33.31], [0.7, 4.02, 33.35], [2.25, 2.46, 32.98], [-1.28, 3.32, 32.88], [1.82, 5.36, 32.47], [-2.57, 8.57, 50.84], [-4.0, 5.93, 50.41], [-2.96, 11.46, 50.3], [-1.4, 9.86, 49.96], [-0.05, 8.19, 49.97], [-5.05, 11.34, 49.66], [-6.81, 8.55, 49.36], [-4.85, 9.27, 49.61], [-3.53, 7.68, 49.36], [-1.92, 6.3, 48.87], [-5.55, 7.02, 48.65], [-2.24, 9.1, 48.32], [-5.46, 11.37, 47.69], [-6.82, 8.94, 47.3], [-3.54, 7.35, 47.06], [-4.21, 12.85, 46.76], [-2.93, 11.22, 46.64], [-5.56, 7.31, 46.5], [-2.71, 9.21, 46.32], [-0.74, 9.92, 46.14], [-6.41, 10.6, 46.02], [-4.74, 9.21, 45.74], [-1.48, 7.6, 45.51], [-5.12, 12.01, 45.14], [-6.02, 7.46, 44.47], [-2.74, 9.57, 44.1], [-6.4, 10.28, 43.87], [-4.73, 8.88, 43.58], [-3.48, 7.25, 43.46], [-1.53, 7.98, 43.3], [-3.25, 5.25, 43.14], [-8.21, 8.28, 42.97], [-2.34, 11.26, 42.85], [-0.67, 9.86, 42.56], [-4.34, 10.57, 42.33], [-5.67, 8.07, 41.96], [-1.96, 8.12, 41.3], [-3.29, 5.63, 40.92], [-2.34, 10.94, 40.7], [-0.67, 9.54, 40.4], [-6.33, 10.22, 40.28], [-4.38, 10.95, 40.12], [-6.1, 8.22, 39.96], [-4.15, 8.94, 39.8], [-2.89, 7.32, 39.67], [-8.13, 8.22, 39.38], [-4.89, 6.62, 39.15], [-1.6, 8.73, 38.78], [-4.81, 11.09, 38.12], [-6.15, 8.58, 37.74], [-2.89, 6.98, 37.51], [-3.53, 12.5, 37.24], [-2.29, 10.87, 37.08], [-4.92, 6.97, 36.93], [-2.07, 8.87, 36.77], [-4.7, 4.96, 36.62], [-5.73, 10.26, 36.5], [-4.1, 8.83, 36.19], [-0.81, 7.26, 35.94], [-4.5, 11.74, 35.58], [-5.36, 7.06, 34.9], [-2.1, 9.18, 34.59], [-5.71, 9.89, 34.38], [-4.08, 8.5, 33.94], [-2.77, 6.92, 33.61], [-0.82, 7.63, 33.89], [-4.88, 11.77, 33.61], [-7.56, 7.95, 33.34], [-6.22, 6.3, 33.26], [-4.66, 4.75, 32.99], [-3.67, 10.25, 32.85], [-5.05, 7.63, 32.38]], "relaxed_positions_A": [[0.0, 0.0, 6.76], [0.0, 6.58, 6.86], [-0.0, 2.63, 6.87], [-6.91, 11.51, 8.56], [2.3, 6.9, 8.57], [2.32, 4.6, 10.2], [-2.32, 4.6, 10.2], [0.0, 0.0, 11.85], [0.0, 4.61, 11.85], [0.0, 6.91, 13.49], [0.0, 2.3, 13.49], [2.3, 2.3, 15.12], [2.3, 6.91, 15.12], [2.3, 4.61, 16.76], [-2.3, 4.61, 16.76], [0.0, 0.0, 18.4], [0.0, 4.61, 18.4], [0.0, 6.91, 20.05], [0.0, 2.3, 20.05], [2.3, 2.3, 21.68], [2.3, 6.91, 21.68], [2.3, 4.61, 23.31], [-2.3, 4.61, 23.31], [0.0, 0.0, 24.96], [0.0, 4.61, 24.96], [-0.01, 6.91, 26.62], [-0.03, 2.33, 26.56], [-6.88, 11.43, 28.08], [-2.31, 2.34, 28.26], [2.75, 4.52, 29.66], [-2.54, 4.68, 29.99], [0.12, 4.63, 29.94], [-4.61, 4.61, 6.76], [-4.61, 11.19, 6.86], [-4.61, 7.24, 6.87], [-2.3, 6.91, 8.56], [-2.31, 11.51, 8.57], [-2.29, 9.21, 10.2], [-6.93, 9.21, 10.2], [-4.61, 4.61, 11.85], [-4.61, 9.22, 11.85], [-4.61, 11.52, 13.49], [-4.61, 6.91, 13.49], [-2.3, 6.91, 15.12], [-2.3, 11.52, 15.12], [-2.3, 9.22, 16.76], [-6.91, 9.22, 16.76], [-4.61, 4.61, 18.4], [-4.61, 9.22, 18.4], [-4.61, 11.52, 20.05], [-4.61, 6.91, 20.05], [-2.3, 6.91, 21.68], [-2.3, 11.52, 21.68], [-2.3, 9.22, 23.31], [-6.91, 9.22, 23.31], [-4.61, 4.61, 24.96], [-4.61, 9.22, 24.96], [-4.52, 11.49, 26.57], [-4.64, 6.93, 26.63], [-2.33, 6.95, 28.24], [-6.92, 6.94, 28.36], [-1.99, 9.21, 30.0], [-7.27, 9.3, 29.95], [-4.64, 9.09, 30.33], [-0.26, 1.64, 50.83], [2.91, 3.61, 50.39], [-0.66, 4.53, 50.29], [0.91, 2.93, 49.94], [-6.96, 10.48, 49.95], [-2.75, 4.41, 49.64], [0.1, 6.23, 49.35], [2.06, 6.95, 49.6], [3.38, 5.36, 49.35], [-4.23, 13.19, 48.86], [1.36, 4.7, 48.64], [0.06, 2.17, 48.3], [-3.16, 4.44, 47.67], [0.09, 6.62, 47.28], [3.37, 5.03, 47.04], [-1.91, 5.92, 46.74], [-0.63, 4.29, 46.63], [1.35, 4.99, 46.48], [-0.41, 2.28, 46.3], [1.57, 2.99, 46.13], [0.5, 8.28, 46.0], [2.17, 6.89, 45.72], [-8.4, 9.89, 45.49], [-2.81, 5.08, 45.12], [0.89, 5.14, 44.46], [-0.44, 2.65, 44.08], [0.51, 7.96, 43.86], [2.18, 6.56, 43.56], [3.43, 4.93, 43.44], [0.78, 1.05, 43.28], [-5.55, 12.15, 43.12], [-1.29, 5.96, 42.96], [-0.04, 4.33, 42.84], [1.63, 2.93, 42.54], [-2.03, 3.64, 42.31], [1.25, 5.75, 41.94], [0.34, 1.2, 41.28], [-5.59, 12.53, 40.91], [-0.04, 4.01, 40.68], [1.63, 2.62, 40.39], [0.58, 7.9, 40.27], [-2.07, 4.02, 40.1], [0.81, 5.9, 39.94], [-1.84, 2.01, 39.78], [4.02, 5.0, 39.66], [-1.22, 5.9, 39.36], [2.03, 4.3, 39.14], [0.7, 1.8, 38.77], [-2.51, 4.17, 38.1], [0.75, 6.28, 37.73], [4.03, 4.66, 37.5], [-1.22, 5.57, 37.21], [0.02, 3.94, 37.13], [1.99, 4.66, 36.95], [0.24, 1.95, 36.75], [2.22, 2.65, 36.61], [1.19, 7.95, 36.48], [-1.79, 1.92, 36.2], [-7.73, 9.54, 35.94], [-2.16, 4.8, 35.54], [1.49, 4.8, 34.98], [0.24, 2.24, 34.62], [1.2, 7.59, 34.37], [2.82, 6.2, 33.93], [4.13, 4.61, 33.67], [-7.73, 9.92, 33.85], [-2.58, 4.84, 33.53], [-0.67, 5.69, 33.27], [0.68, 4.01, 33.35], [2.24, 2.46, 32.98], [-1.29, 3.31, 32.89], [1.83, 5.35, 32.48], [-2.57, 8.55, 50.83], [-4.0, 5.91, 50.39], [-2.96, 11.44, 50.29], [-1.4, 9.84, 49.94], [-0.05, 8.18, 49.95], [-5.05, 11.33, 49.64], [-6.81, 8.54, 49.35], [-4.86, 9.25, 49.6], [-3.54, 7.67, 49.35], [-1.92, 6.28, 48.86], [-5.55, 7.0, 48.64], [-2.24, 9.08, 48.3], [-5.46, 11.36, 47.67], [-6.82, 8.93, 47.28], [-3.54, 7.33, 47.04], [-4.21, 12.83, 46.74], [-2.93, 11.21, 46.63], [-5.56, 7.3, 46.48], [-2.71, 9.2, 46.3], [-0.74, 9.91, 46.13], [-6.41, 10.59, 46.0], [-4.75, 9.19, 45.72], [-1.49, 7.58, 45.49], [-5.12, 12.0, 45.12], [-6.02, 7.44, 44.46], [-2.74, 9.56, 44.08], [-6.41, 10.26, 43.86], [-4.73, 8.86, 43.56], [-3.48, 7.24, 43.44], [-1.53, 7.96, 43.28], [-3.25, 5.23, 43.12], [-8.21, 8.26, 42.96], [-2.34, 11.24, 42.84], [-0.67, 9.84, 42.54], [-4.34, 10.55, 42.31], [-5.67, 8.05, 41.94], [-1.96, 8.11, 41.28], [-3.29, 5.61, 40.91], [-2.35, 10.93, 40.68], [-0.67, 9.53, 40.39], [-6.33, 10.21, 40.27], [-4.38, 10.93, 40.1], [-6.1, 8.2, 39.94], [-4.15, 8.93, 39.78], [-2.89, 7.3, 39.66], [-8.13, 8.2, 39.36], [-4.89, 6.61, 39.14], [-1.61, 8.72, 38.77], [-4.81, 11.08, 38.1], [-6.16, 8.57, 37.73], [-2.89, 6.97, 37.49], [-3.53, 12.48, 37.22], [-2.29, 10.86, 37.1], [-4.93, 6.96, 36.91], [-2.07, 8.87, 36.75], [-4.7, 4.96, 36.59], [-5.74, 10.24, 36.49], [-4.1, 8.82, 36.18], [-0.82, 7.25, 35.93], [-4.49, 11.71, 35.57], [-5.41, 7.08, 34.91], [-2.11, 9.18, 34.58], [-5.72, 9.89, 34.37], [-4.1, 8.49, 33.92], [-2.79, 6.91, 33.68], [-0.83, 7.62, 33.87], [-4.9, 11.77, 33.6], [-7.58, 7.95, 33.33], [-6.24, 6.29, 33.25], [-4.67, 4.75, 33.01], [-3.69, 10.24, 32.84], [-5.04, 7.62, 32.38]], "largest_force_eV_per_A": 0.052}, "notes_on_the_results": {"warnings": ["HgCdTe₂'s bare levels, and so the dipole, are those of its partly filled plane, and may be far from a real surface's. So may the line-up, where the crystals hardly bond.", "The joined cell has rearranged, moving an atom of Hg in HgCdTe₂ by 1.6 Å, and another search could end elsewhere.", "Alone, the slab of HgCdTe₂ has rearranged, moving an atom of Hg by 1.5 Å, much as in the joined cell. Its bare levels are that slab's, and the work is measured against it."]}, "run_times": ["structure search with the learned potential PET-MAD and D3 (208 atoms): 585 s on 16 vCPUs (AMD EPYC).", "r²SCAN+rVV10 potentials and edges of a bulk crystal in our DFT code, 2 runs (4 to 12 atoms): 4 to 13 s each on 16 vCPUs (AMD EPYC).", "HSE06 band edges of a bulk crystal in our DFT code, 2 runs (4 to 12 atoms): 8 to 9 s each on 16 vCPUs (AMD EPYC).", "r²SCAN+rVV10 relaxation of a slab in our DFT code, 3 runs (64 to 208 atoms): 91 to 2,580 s each on 16 vCPUs (AMD EPYC).", "r²SCAN+rVV10 single point of a slab in our DFT code, 3 runs (64 to 208 atoms): 82 to 1,651 s each on 16 vCPUs (AMD EPYC, Intel Xeon)."]}